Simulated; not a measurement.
{"title": "W dissolved in Ti₂AlN", "series": ["Guests in Ti₂AlN, between the sites", "Guests in Ti₂AlN, on the Al site", "Guests in Ti₂AlN, on the Ti site", "W in conducting nitrides, between the sites", "W in conducting nitrides, on a metal's site"], "method": "Plane-wave PAW DFT in our DFT code, in a neutral periodic cell of the ideal crystal, of fixed size, at 0 K, with no zero-point energy or spin–orbit coupling. The learned potential PET-OMat-S 1.0 proposed starting structures, and gives none of the values. r²SCAN relaxed them with quicker settings: a 2×2×2 k-mesh, a smearing of 0.2 eV, coarser grids, larger cores for a host's late metals, and plane waves that fade out around 390 eV. r²SCAN's energies are single points at those structures, on a 6×6×5 mesh (interpolated from a coarser one) with that cutoff at 510 eV and a search for lower electronic and magnetic states, and are extrapolated from a smearing of 0.1 eV to none. PBEsol, RPBE and optB86b-vdW gave single points on the coarse mesh, with spin only where r²SCAN has moments and with those structures stretched to each one's own lattice, and take r²SCAN's correction for the mesh.", "definitions": "A solution energy is that of putting one guest atom in the crystal, and is positive where that costs energy. The guest comes from body-centred cubic W. A removed host atom joins its own pure element (hexagonal close-packed Ti; face-centred cubic Al; N₂ gas), so energies for different sites aren't for one equilibrium. A relaxation volume is by how much the defect would swell the crystal at a fixed shape (which the bulk modulus also assumes), from the cell's pressure. The strain energy is roughly what that swelling would take off the solution energy, and hasn't been taken off.", "known_errors": "These solution energies haven't been checked against measurements. In tests, a final mesh 1.6 times as dense moved 9 solution energies by 0.03 eV on average (0.9% of their size, and 0.06 eV at most). Cells of twice the size moved 15 solution energies by 0.05 eV on average (1.4% of their size, and 0.19 eV at most). VASP in our DFT code's place moved 9 solution energies by 0.01 eV on average (0.3% of their size, and 0.03 eV at most).", "doubts": ["Some of these results are doubtful; see the notes after them."], "host": {"name": "Ti₂AlN", "structure": "layered MAX phase", "space_group": "P6_3/mmc (194)", "r²SCAN lattice constants, Å": [2.977, 2.977, 13.621], "r²SCAN bulk modulus, GPa": 167, "supercell": "128 sites, at least 11.91 Å from their images", "formation energy, eV per atom": {"r²SCAN": -1.3, "PBEsol": -1.29, "RPBE": -1.07, "optB86b-vdW": -1.28}, "r²SCAN mean Bader charges, e": {"Ti": 1.36, "Al": -0.84, "N": -1.88}}, "sites": {"on the Ti site": {"solution energy, eV": {"against pure Ti": {"r²SCAN": 2.03, "PBEsol": 1.88, "RPBE": 1.88, "optB86b-vdW": 1.9}}, "agreement": "r²SCAN, PBEsol, RPBE and optB86b-vdW put it from 1.88 to 2.03 eV, a spread of 7% of r²SCAN's value.", "in r²SCAN": {"guest's nearest atoms' distances, Å": {"N": [2.14, 2.14, 2.14], "Al": [2.75, 2.76, 2.76]}, "guest's Bader charge, e": -0.46, "guest's Bader volume, Å³": 21.1, "guest's moment, μB": 0.0, "relaxation volume, Å³": -2.0, "those distances in the perfect crystal, Å": {"N": [2.08, 2.08, 2.08]}, "guest's distance from the site, Å": 0.06, "largest move of a host atom, Å": 0.03, "strain energy of the fixed cell, eV": 0.0, "atoms around the guest (x y z from it, Å)": "N -0.01 1.73 1.26; N 1.49 -0.87 1.26; N -1.50 -0.87 1.26; Al 1.47 0.85 -2.17; Al -1.48 0.85 -2.17; Al -0.01 -1.70 -2.17; Ti 1.48 0.85 2.40; Ti -0.01 -1.73 2.40; Ti -1.50 0.85 2.40; Ti 2.96 0.00 0.05; Ti 1.48 2.56 0.05; Ti -1.48 2.57 0.06; Ti 1.48 -2.57 0.06; Ti -2.96 0.00 0.06; Ti -1.48 -2.57 0.06"}}, "on the Al site": {"solution energy, eV": {"against pure Al": {"r²SCAN": 1.56, "PBEsol": 1.7, "RPBE": 1.6, "optB86b-vdW": 1.64}}, "agreement": "r²SCAN, PBEsol, RPBE and optB86b-vdW put it from 1.56 to 1.70 eV, a spread of 9% of r²SCAN's value.", "in r²SCAN": {"guest's nearest atoms' distances, Å": {"Ti": [2.8, 2.8, 2.81, 2.81, 2.81, 2.81], "Al": [2.93, 2.93, 2.93, 2.93, 2.94, 2.94]}, "guest's Bader charge, e": -2.2, "guest's Bader volume, Å³": 28.8, "guest's moment, μB": 0.0, "relaxation volume, Å³": -0.3, "those distances in the perfect crystal, Å": {"Ti": [2.82, 2.82, 2.82, 2.82, 2.82, 2.82], "Al": [2.98, 2.98, 2.98, 2.98, 2.98, 2.98]}, "guest's distance from the site, Å": 0.01, "largest move of a host atom, Å": 0.05, "strain energy of the fixed cell, eV": 0.0, "atoms around the guest (x y z from it, Å)": "Ti 1.46 -0.85 -2.23; Ti -0.01 1.69 -2.23; Ti 1.46 -0.85 2.24; Ti -0.01 1.69 2.24; Ti -1.47 -0.85 -2.23; Ti -1.47 -0.85 2.24; Al 2.93 -0.01 0.00; Al 1.45 2.54 0.00; Al 1.47 -2.54 0.00; Al -1.46 2.54 0.00; Al -1.48 -2.53 0.00; Al -2.94 -0.02 0.00"}}, "added, as an interstitial": {"solution energy, eV": {"r²SCAN": 3.78, "PBEsol": 3.89, "RPBE": 3.67, "optB86b-vdW": 3.71}, "agreement": "r²SCAN, PBEsol, RPBE and optB86b-vdW put it from 3.67 to 3.89 eV, a spread of 6% of r²SCAN's value.", "in r²SCAN": {"form": "The guest lies off the sites, 0.87 Å from the nearest. Empty or shared site: Al (0.9 Å from the guest). An atom of Al (2.4 Å from the guest) lies off the sites, 2.32 Å from an atom of Al.", "guest's nearest atoms' distances, Å": {"Al": [2.38, 2.48, 2.63, 2.78], "Ti": [2.61, 2.61, 2.76, 2.76]}, "guest's moment, μB": 0.0, "relaxation volume, Å³": 14.8, "atoms around the guest (x y z from it, Å)": "Al 2.31 -0.58 0.00; Al -2.47 0.28 0.00; Ti -0.68 1.10 2.27; Ti -0.68 1.10 -2.27; Al -0.69 -2.54 0.00; Ti 0.83 -1.49 -2.17; Ti 0.83 -1.49 2.17; Al -0.66 2.70 0.00; Ti 2.31 1.07 2.20; Ti 2.31 1.07 -2.20; Ti -2.11 -1.47 -2.20; Ti -2.11 -1.47 2.20", "strain energy of the fixed cell, eV": 0.07}}}, "notes_on_the_results": {"doubts": ["With the quicker settings r²SCAN also found a structure 0.24 eV under the lowest interstitial, in which the defect has come apart or disordered the host. It isn't counted."]}, "run_times": ["r²SCAN relaxation of the perfect supercell, in our DFT code (128 atoms): 70 s on 16 vCPUs (AMD EPYC).", "r²SCAN single points at the full cutoff, on the fine mesh with a search for lower electronic states, and on the coarse mesh, in our DFT code, 8 runs (128 to 129 atoms): 373 to 1,107 s each on 32 vCPUs (AMD EPYC, Intel Xeon).", "single points in PBEsol, RPBE, optB86b-vdW, in our DFT code, 4 runs (128 to 129 atoms): 147 to 1,747 s each on 8 vCPUs (AMD EPYC, Intel Xeon).", "relaxations of a reference crystal or molecule in each functional, in our DFT code, 10 runs (1 to 8 atoms): 4 to 39 s each on 8 vCPUs (AMD EPYC).", "a search for single sites' forms with the learned potential PET-OMat-S 1.0, which only proposes structures, 2 runs (128 atoms): 68 to 73 s each on 4 vCPUs (AMD EPYC).", "r²SCAN relaxations of one site, in our DFT code, 2 runs (128 atoms): 208 to 402 s each on 8 vCPUs (AMD EPYC, Intel Xeon).", "a search for forms and paths with the learned potential PET-OMat-S 1.0, which only proposes structures (129 atoms): 2,033 s on 8 vCPUs (AMD EPYC).", "a stretch of the search for the lowest path, which is many r²SCAN relaxations and elastic bands, in our DFT code, 5 runs (129 atoms): 783 to 3,768 s each on 16 vCPUs (AMD EPYC).", "single points in HSE06, in our DFT code (129 atoms): 61 s on one H200."]}